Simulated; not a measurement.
{"series": "Interstitials diffusing along the coincidence interface of C54 TiSi2(001) with Ta-terminated WC-type TaN(0001)", "what_changes": "the moving element", "about": "These values are gathered from the members' own records, and the series may have further members that aren't given here. A pair of members is compared in the methods that have both. The methods disagree on it if two put it in opposite orders, each by more than any stated margin, and it's otherwise too close to tell if one is within that margin. Signs are counted likewise. A percentage is null where the mean size is within the margin. Agreement between methods doesn't show that they're right.", "quantities": [{"quantity": "migration barrier in the easiest direction, in eV", "methods_and_checks": ["r²SCAN forms and saddles in the DFT code, from a learned potential's search, with the other methods as single points on those structures, scaled to their own lattices. They're at 0 K, with one defect in a small periodic cell. Each migration barrier counts from the lowest state in its own cell, so an interface that binds the mover can have a higher one than the crystal and still carry more. A migration barrier leaves out the cost of forming the defect. Antisites weren't sought beside a guest, while one of the host's own defects stands for any small group that was found with that atom less or more. Guests weren't tried inside the liner or cap. This sort missed its lab check, of activation energies along wires' interfaces. Differences between liners or caps were off by 0.39 eV, or 128% of their measured size. Real liners and caps are often amorphous, and ours are crystals."], "members": [{"member": "H as an interstitial", "note": "For H as an interstitial, at the interface: in r²SCAN, the cell without the defect is magnetic, which may be an artefact. For H as an interstitial, at the interface: the final single point at its lowest form is magnetic, which lowers it by 0.06 eV in r²SCAN, and it wasn't relaxed in that state. For H as an interstitial, at the interface: the final single point at its highest point along [110] is magnetic, which lowers it by 0.06 eV in r²SCAN, and it wasn't relaxed in that state.", "r²SCAN": 0.82, "PBEsol": 0.75, "RPBE": 0.72}, {"member": "B as an interstitial", "note": "For B as an interstitial, at the interface: in r²SCAN, the cell without the defect is magnetic, which may be an artefact. For B as an interstitial, at the interface: the final single point at its highest point along [110] is magnetic, which lowers it by 0.06 eV in r²SCAN, and it wasn't relaxed in that state.", "r²SCAN": 1.79, "PBEsol": 1.76, "RPBE": 1.67}, {"member": "C as an interstitial", "note": "For C as an interstitial, at the interface: in r²SCAN, the cell without the defect is magnetic, which may be an artefact. For C as an interstitial, at the interface: the final single point at its highest point along [110] is magnetic, which lowers it by 0.06 eV in r²SCAN, and it wasn't relaxed in that state.", "r²SCAN": 1.88, "PBEsol": 1.84, "RPBE": 1.71}, {"member": "N as an interstitial", "note": "For N as an interstitial, at the interface: in r²SCAN, the cell without the defect is magnetic, which may be an artefact. For N as an interstitial, at the interface: the final single point at its lowest form is magnetic, which lowers it by 0.06 eV in r²SCAN, and it wasn't relaxed in that state. For N as an interstitial, at the interface: the final single point at its highest point along [110] is magnetic, which lowers it by 0.06 eV in r²SCAN, and it wasn't relaxed in that state.", "r²SCAN": 2.32, "PBEsol": 2.2, "RPBE": 2.09}, {"member": "O as an interstitial", "note": "For O as an interstitial, at the interface: its lowest form also has Si of the clean cell over 0.7 Å from any site, as when the guest pushes an atom aside or takes its place, or the other material flexes. For O as an interstitial, at the interface: in r²SCAN, the cell without the defect is magnetic, which may be an artefact. For O as an interstitial, at the interface: the final single point at its lowest form is magnetic, which lowers it by 0.05 eV in r²SCAN, and it wasn't relaxed in that state. For O as an interstitial, at the interface: the final single point at its highest point along [110] is magnetic, which lowers it by 0.05 eV in r²SCAN, and it wasn't relaxed in that state.", "r²SCAN": 2.2, "PBEsol": 2.04, "RPBE": 2.02}, {"member": "F as an interstitial", "note": "For F as an interstitial, at the interface: its lowest form also has Si and Ti of the clean cell over 0.7 Å from any site, as when the guest pushes an atom aside or takes its place, or the other material flexes. Its routes don't pass that form, so its barriers assume equilibrium between the forms, and leaving it may take more. For F as an interstitial, at the interface: in r²SCAN, the cell without the defect is magnetic, which may be an artefact. For F as an interstitial, at the interface: the final single point at its highest point along [110] is magnetic, which lowers it by 0.05 eV in r²SCAN, and it wasn't relaxed in that state.", "r²SCAN": 2.43, "PBEsol": 1.96, "RPBE": 2.17}, {"member": "the Ti interstitial", "note": "For the Ti interstitial, at the interface: its route along [110] passes a form with an atom on another element's site, and such routes weren't sought systematically. For the Ti interstitial, at the interface: in r²SCAN, the cell without the defect is magnetic, which may be an artefact. For the Ti interstitial, at the interface: its highest hop along [110] moves 10 atoms at once, by 12.8 Å in all, in a cell only 12.6 Å wide, so its barrier may depend on that width.", "r²SCAN": 2.28, "PBEsol": 2.01, "RPBE": 1.98}], "agreement": {"margin": 0.05, "all methods": {"on_each_member's_sign": {"agree": 7, "disagree": 0}, "on_each_pair's_order": {"agree": 15, "disagree": 2, "too_close_to_tell": 4}}, "PBEsol against r²SCAN": {"on_each_member's_sign": {"agree": 7, "disagree": 0}, "on_each_pair's_order": {"agree": 16, "disagree": 2, "too_close_to_tell": 3}, "mean_difference": -0.166, "mean_absolute_difference_as_percent_of_the_mean_size": 8.5, "mean_absolute_difference_in_changes_between_members_as_percent_of_their_mean_size": 29.7}, "RPBE against r²SCAN": {"on_each_member's_sign": {"agree": 7, "disagree": 0}, "on_each_pair's_order": {"agree": 18, "disagree": 0, "too_close_to_tell": 3}, "mean_difference": -0.194, "mean_absolute_difference_as_percent_of_the_mean_size": 9.9, "mean_absolute_difference_in_changes_between_members_as_percent_of_their_mean_size": 14.9}}}, {"quantity": "segregation energy of the lowest state, in eV (negative where it's bound)", "methods_and_checks": [{"for": ["H as an interstitial", "B as an interstitial", "C as an interstitial", "N as an interstitial", "O as an interstitial", "F as an interstitial"], "about": "r²SCAN forms and saddles in the DFT code, from a learned potential's search, with the other methods as single points on those structures, scaled to their own lattices. They're at 0 K, with one defect in a small periodic cell. Each migration barrier counts from the lowest state in its own cell, so an interface that binds the mover can have a higher one than the crystal and still carry more. A migration barrier leaves out the cost of forming the defect. Antisites weren't sought beside a guest, while one of the host's own defects stands for any small group that was found with that atom less or more. Guests weren't tried inside the liner or cap. This sort missed its lab check, of activation energies along wires' interfaces. Differences between liners or caps were off by 0.39 eV, or 128% of their measured size. Real liners and caps are often amorphous, and ours are crystals."}, {"for": ["the Ti interstitial"], "about": "r²SCAN forms and saddles in the DFT code, from a learned potential's search, with the other methods as single points on those structures, scaled to their own lattices. They're at 0 K, with one defect in a small periodic cell. Each migration barrier counts from the lowest state in its own cell, so an interface that binds the mover can have a higher one than the crystal and still carry more. A migration barrier leaves out the cost of forming the defect. Antisites weren't sought beside a guest, while one of the host's own defects stands for any small group that was found with that atom less or more. Guests weren't tried inside the liner or cap. This sort missed its lab check, of activation energies along wires' interfaces. Differences between liners or caps were off by 0.39 eV, or 128% of their measured size. Real liners and caps are often amorphous, and ours are crystals. The perfect crystal's energy, from which a segregation energy counts, is corrected to a cell of 384 sites, by r²SCAN's change there, in every method. "}], "members": [{"member": "H as an interstitial", "note": "For H as an interstitial, at the interface: in r²SCAN, the cell without the defect is magnetic, which may be an artefact. For H as an interstitial, at the interface: the final single point at its lowest form is magnetic, which lowers it by 0.06 eV in r²SCAN, and it wasn't relaxed in that state. For H as an interstitial, at the interface: the final single point at its highest point along [110] is magnetic, which lowers it by 0.06 eV in r²SCAN, and it wasn't relaxed in that state.", "r²SCAN": -0.68, "PBEsol": -0.66, "RPBE": -0.64}, {"member": "B as an interstitial", "note": "For B as an interstitial, at the interface: in r²SCAN, the cell without the defect is magnetic, which may be an artefact. For B as an interstitial, at the interface: the final single point at its highest point along [110] is magnetic, which lowers it by 0.06 eV in r²SCAN, and it wasn't relaxed in that state.", "r²SCAN": -1.02, "PBEsol": -1.05, "RPBE": -1.06}, {"member": "C as an interstitial", "note": "For C as an interstitial, at the interface: in r²SCAN, the cell without the defect is magnetic, which may be an artefact. For C as an interstitial, at the interface: the final single point at its highest point along [110] is magnetic, which lowers it by 0.06 eV in r²SCAN, and it wasn't relaxed in that state.", "r²SCAN": -2.19, "PBEsol": -2.2, "RPBE": -2.14}, {"member": "N as an interstitial", "note": "For N as an interstitial, at the interface: in r²SCAN, the cell without the defect is magnetic, which may be an artefact. For N as an interstitial, at the interface: the final single point at its lowest form is magnetic, which lowers it by 0.06 eV in r²SCAN, and it wasn't relaxed in that state. For N as an interstitial, at the interface: the final single point at its highest point along [110] is magnetic, which lowers it by 0.06 eV in r²SCAN, and it wasn't relaxed in that state.", "r²SCAN": -2.29, "PBEsol": -2.39, "RPBE": -2.18}, {"member": "O as an interstitial", "note": "For O as an interstitial, at the interface: its lowest form also has Si of the clean cell over 0.7 Å from any site, as when the guest pushes an atom aside or takes its place, or the other material flexes. For O as an interstitial, at the interface: in r²SCAN, the cell without the defect is magnetic, which may be an artefact. For O as an interstitial, at the interface: the final single point at its lowest form is magnetic, which lowers it by 0.05 eV in r²SCAN, and it wasn't relaxed in that state. For O as an interstitial, at the interface: the final single point at its highest point along [110] is magnetic, which lowers it by 0.05 eV in r²SCAN, and it wasn't relaxed in that state.", "r²SCAN": -2.44, "PBEsol": -2.21, "RPBE": -2.24}, {"member": "F as an interstitial", "note": "For F as an interstitial, at the interface: its lowest form also has Si and Ti of the clean cell over 0.7 Å from any site, as when the guest pushes an atom aside or takes its place, or the other material flexes. Its routes don't pass that form, so its barriers assume equilibrium between the forms, and leaving it may take more. For F as an interstitial, at the interface: in r²SCAN, the cell without the defect is magnetic, which may be an artefact. For F as an interstitial, at the interface: the final single point at its highest point along [110] is magnetic, which lowers it by 0.05 eV in r²SCAN, and it wasn't relaxed in that state. For F as an interstitial, in the perfect crystal: its lowest form also has Si of the clean cell over 0.7 Å from any site, as when the guest pushes an atom aside or takes its place.", "r²SCAN": -2.83, "PBEsol": -2.32, "RPBE": -2.61}, {"member": "the Ti interstitial", "note": "For the Ti interstitial, at the interface: its route along [110] passes a form with an atom on another element's site, and such routes weren't sought systematically. For the Ti interstitial, at the interface: in r²SCAN, the cell without the defect is magnetic, which may be an artefact. For the Ti interstitial, at the interface: its highest hop along [110] moves 10 atoms at once, by 12.8 Å in all, in a cell only 12.6 Å wide, so its barrier may depend on that width. For the Ti interstitial, in the perfect crystal: its route in any direction passes a form with an atom on another element's site, and such routes weren't sought systematically.", "r²SCAN": -3.19, "PBEsol": -2.81, "RPBE": -2.94}], "agreement": {"margin": 0.05, "all methods": {"on_each_member's_sign": {"agree": 7, "disagree": 0}, "on_each_pair's_order": {"agree": 17, "disagree": 2, "too_close_to_tell": 2}}, "PBEsol against r²SCAN": {"on_each_member's_sign": {"agree": 7, "disagree": 0}, "on_each_pair's_order": {"agree": 18, "disagree": 2, "too_close_to_tell": 1}, "mean_difference": 0.143, "mean_absolute_difference_as_percent_of_the_mean_size": 8.7, "mean_absolute_difference_in_changes_between_members_as_percent_of_their_mean_size": 25.4}, "RPBE against r²SCAN": {"on_each_member's_sign": {"agree": 7, "disagree": 0}, "on_each_pair's_order": {"agree": 20, "disagree": 0, "too_close_to_tell": 1}, "mean_difference": 0.119, "mean_absolute_difference_as_percent_of_the_mean_size": 6.2, "mean_absolute_difference_in_changes_between_members_as_percent_of_their_mean_size": 12.1}}}, {"quantity": "migration barrier in the easiest direction less the perfect crystal's, in eV", "methods_and_checks": ["r²SCAN forms and saddles in the DFT code, from a learned potential's search, with the other methods as single points on those structures, scaled to their own lattices. They're at 0 K, with one defect in a small periodic cell. Each migration barrier counts from the lowest state in its own cell, so an interface that binds the mover can have a higher one than the crystal and still carry more. A migration barrier leaves out the cost of forming the defect. Antisites weren't sought beside a guest, while one of the host's own defects stands for any small group that was found with that atom less or more. Guests weren't tried inside the liner or cap. This sort missed its lab check, of activation energies along wires' interfaces. Differences between liners or caps were off by 0.39 eV, or 128% of their measured size. Real liners and caps are often amorphous, and ours are crystals."], "members": [{"member": "H as an interstitial", "note": "For H as an interstitial, at the interface: in r²SCAN, the cell without the defect is magnetic, which may be an artefact. For H as an interstitial, at the interface: the final single point at its lowest form is magnetic, which lowers it by 0.06 eV in r²SCAN, and it wasn't relaxed in that state. For H as an interstitial, at the interface: the final single point at its highest point along [110] is magnetic, which lowers it by 0.06 eV in r²SCAN, and it wasn't relaxed in that state.", "r²SCAN": 0.43, "PBEsol": 0.31, "RPBE": 0.33}, {"member": "B as an interstitial", "note": "For B as an interstitial, at the interface: in r²SCAN, the cell without the defect is magnetic, which may be an artefact. For B as an interstitial, at the interface: the final single point at its highest point along [110] is magnetic, which lowers it by 0.06 eV in r²SCAN, and it wasn't relaxed in that state.", "r²SCAN": 0.08, "PBEsol": 0.01, "RPBE": 0.07}, {"member": "C as an interstitial", "note": "For C as an interstitial, at the interface: in r²SCAN, the cell without the defect is magnetic, which may be an artefact. For C as an interstitial, at the interface: the final single point at its highest point along [110] is magnetic, which lowers it by 0.06 eV in r²SCAN, and it wasn't relaxed in that state.", "r²SCAN": 0.9, "PBEsol": 0.9, "RPBE": 0.88}, {"member": "N as an interstitial", "note": "For N as an interstitial, at the interface: in r²SCAN, the cell without the defect is magnetic, which may be an artefact. For N as an interstitial, at the interface: the final single point at its lowest form is magnetic, which lowers it by 0.06 eV in r²SCAN, and it wasn't relaxed in that state. For N as an interstitial, at the interface: the final single point at its highest point along [110] is magnetic, which lowers it by 0.06 eV in r²SCAN, and it wasn't relaxed in that state.", "r²SCAN": 1.39, "PBEsol": 1.39, "RPBE": 1.27}, {"member": "O as an interstitial", "note": "For O as an interstitial, at the interface: its lowest form also has Si of the clean cell over 0.7 Å from any site, as when the guest pushes an atom aside or takes its place, or the other material flexes. For O as an interstitial, at the interface: in r²SCAN, the cell without the defect is magnetic, which may be an artefact. For O as an interstitial, at the interface: the final single point at its lowest form is magnetic, which lowers it by 0.05 eV in r²SCAN, and it wasn't relaxed in that state. For O as an interstitial, at the interface: the final single point at its highest point along [110] is magnetic, which lowers it by 0.05 eV in r²SCAN, and it wasn't relaxed in that state.", "r²SCAN": 1.74, "PBEsol": 1.68, "RPBE": 1.67}, {"member": "F as an interstitial", "note": "For F as an interstitial, at the interface: its lowest form also has Si and Ti of the clean cell over 0.7 Å from any site, as when the guest pushes an atom aside or takes its place, or the other material flexes. Its routes don't pass that form, so its barriers assume equilibrium between the forms, and leaving it may take more. For F as an interstitial, at the interface: in r²SCAN, the cell without the defect is magnetic, which may be an artefact. For F as an interstitial, at the interface: the final single point at its highest point along [110] is magnetic, which lowers it by 0.05 eV in r²SCAN, and it wasn't relaxed in that state. For F as an interstitial, in the perfect crystal: its lowest form also has Si of the clean cell over 0.7 Å from any site, as when the guest pushes an atom aside or takes its place.", "r²SCAN": 2.09, "PBEsol": 1.67, "RPBE": 1.9}, {"member": "the Ti interstitial", "note": "For the Ti interstitial, at the interface: its route along [110] passes a form with an atom on another element's site, and such routes weren't sought systematically. For the Ti interstitial, at the interface: in r²SCAN, the cell without the defect is magnetic, which may be an artefact. For the Ti interstitial, at the interface: its highest hop along [110] moves 10 atoms at once, by 12.8 Å in all, in a cell only 12.6 Å wide, so its barrier may depend on that width. For the Ti interstitial, in the perfect crystal: its route in any direction passes a form with an atom on another element's site, and such routes weren't sought systematically.", "r²SCAN": 1.2, "PBEsol": 0.93, "RPBE": 1.03}], "agreement": {"margin": 0.05, "all methods": {"on_each_member's_sign": {"agree": 6, "disagree": 0, "too_close_to_tell": 1}, "on_each_pair's_order": {"agree": 19, "disagree": 0, "too_close_to_tell": 2}}, "PBEsol against r²SCAN": {"on_each_member's_sign": {"agree": 6, "disagree": 0, "too_close_to_tell": 1}, "on_each_pair's_order": {"agree": 19, "disagree": 0, "too_close_to_tell": 2}, "mean_difference": -0.134, "mean_absolute_difference_as_percent_of_the_mean_size": 12.0, "mean_absolute_difference_in_changes_between_members_as_percent_of_their_mean_size": 20.4}, "RPBE against r²SCAN": {"on_each_member's_sign": {"agree": 7, "disagree": 0}, "on_each_pair's_order": {"agree": 21, "disagree": 0}, "mean_difference": -0.0971, "mean_absolute_difference_as_percent_of_the_mean_size": 8.7, "mean_absolute_difference_in_changes_between_members_as_percent_of_their_mean_size": 9.7}}}, {"quantity": "activation energy of that mover's dilute flux in the easiest direction less the perfect crystal's, in eV (with the segregation energy counted)", "methods_and_checks": [{"for": ["H as an interstitial", "B as an interstitial", "C as an interstitial", "N as an interstitial", "O as an interstitial", "F as an interstitial"], "about": "r²SCAN forms and saddles in the DFT code, from a learned potential's search, with the other methods as single points on those structures, scaled to their own lattices. They're at 0 K, with one defect in a small periodic cell. Each migration barrier counts from the lowest state in its own cell, so an interface that binds the mover can have a higher one than the crystal and still carry more. A migration barrier leaves out the cost of forming the defect. Antisites weren't sought beside a guest, while one of the host's own defects stands for any small group that was found with that atom less or more. Guests weren't tried inside the liner or cap. This sort missed its lab check, of activation energies along wires' interfaces. Differences between liners or caps were off by 0.39 eV, or 128% of their measured size. Real liners and caps are often amorphous, and ours are crystals."}, {"for": ["the Ti interstitial"], "about": "r²SCAN forms and saddles in the DFT code, from a learned potential's search, with the other methods as single points on those structures, scaled to their own lattices. They're at 0 K, with one defect in a small periodic cell. Each migration barrier counts from the lowest state in its own cell, so an interface that binds the mover can have a higher one than the crystal and still carry more. A migration barrier leaves out the cost of forming the defect. Antisites weren't sought beside a guest, while one of the host's own defects stands for any small group that was found with that atom less or more. Guests weren't tried inside the liner or cap. This sort missed its lab check, of activation energies along wires' interfaces. Differences between liners or caps were off by 0.39 eV, or 128% of their measured size. Real liners and caps are often amorphous, and ours are crystals. The perfect crystal's energy, from which a segregation energy counts, is corrected to a cell of 384 sites, by r²SCAN's change there, in every method. "}], "members": [{"member": "H as an interstitial", "note": "For H as an interstitial, at the interface: in r²SCAN, the cell without the defect is magnetic, which may be an artefact. For H as an interstitial, at the interface: the final single point at its lowest form is magnetic, which lowers it by 0.06 eV in r²SCAN, and it wasn't relaxed in that state. For H as an interstitial, at the interface: the final single point at its highest point along [110] is magnetic, which lowers it by 0.06 eV in r²SCAN, and it wasn't relaxed in that state.", "r²SCAN": -0.26, "PBEsol": -0.35, "RPBE": -0.31}, {"member": "B as an interstitial", "note": "For B as an interstitial, at the interface: in r²SCAN, the cell without the defect is magnetic, which may be an artefact. For B as an interstitial, at the interface: the final single point at its highest point along [110] is magnetic, which lowers it by 0.06 eV in r²SCAN, and it wasn't relaxed in that state.", "r²SCAN": -0.94, "PBEsol": -1.04, "RPBE": -0.99}, {"member": "C as an interstitial", "note": "For C as an interstitial, at the interface: in r²SCAN, the cell without the defect is magnetic, which may be an artefact. For C as an interstitial, at the interface: the final single point at its highest point along [110] is magnetic, which lowers it by 0.06 eV in r²SCAN, and it wasn't relaxed in that state.", "r²SCAN": -1.28, "PBEsol": -1.3, "RPBE": -1.26}, {"member": "N as an interstitial", "note": "For N as an interstitial, at the interface: in r²SCAN, the cell without the defect is magnetic, which may be an artefact. For N as an interstitial, at the interface: the final single point at its lowest form is magnetic, which lowers it by 0.06 eV in r²SCAN, and it wasn't relaxed in that state. For N as an interstitial, at the interface: the final single point at its highest point along [110] is magnetic, which lowers it by 0.06 eV in r²SCAN, and it wasn't relaxed in that state.", "r²SCAN": -0.9, "PBEsol": -1.0, "RPBE": -0.9}, {"member": "O as an interstitial", "note": "For O as an interstitial, at the interface: its lowest form also has Si of the clean cell over 0.7 Å from any site, as when the guest pushes an atom aside or takes its place, or the other material flexes. For O as an interstitial, at the interface: in r²SCAN, the cell without the defect is magnetic, which may be an artefact. For O as an interstitial, at the interface: the final single point at its lowest form is magnetic, which lowers it by 0.05 eV in r²SCAN, and it wasn't relaxed in that state. For O as an interstitial, at the interface: the final single point at its highest point along [110] is magnetic, which lowers it by 0.05 eV in r²SCAN, and it wasn't relaxed in that state.", "r²SCAN": -0.7, "PBEsol": -0.52, "RPBE": -0.57}, {"member": "F as an interstitial", "note": "For F as an interstitial, at the interface: its lowest form also has Si and Ti of the clean cell over 0.7 Å from any site, as when the guest pushes an atom aside or takes its place, or the other material flexes. Its routes don't pass that form, so its barriers assume equilibrium between the forms, and leaving it may take more. For F as an interstitial, at the interface: in r²SCAN, the cell without the defect is magnetic, which may be an artefact. For F as an interstitial, at the interface: the final single point at its highest point along [110] is magnetic, which lowers it by 0.05 eV in r²SCAN, and it wasn't relaxed in that state. For F as an interstitial, in the perfect crystal: its lowest form also has Si of the clean cell over 0.7 Å from any site, as when the guest pushes an atom aside or takes its place.", "r²SCAN": -0.74, "PBEsol": -0.64, "RPBE": -0.71}, {"member": "the Ti interstitial", "note": "For the Ti interstitial, at the interface: its route along [110] passes a form with an atom on another element's site, and such routes weren't sought systematically. For the Ti interstitial, at the interface: in r²SCAN, the cell without the defect is magnetic, which may be an artefact. For the Ti interstitial, at the interface: its highest hop along [110] moves 10 atoms at once, by 12.8 Å in all, in a cell only 12.6 Å wide, so its barrier may depend on that width. For the Ti interstitial, in the perfect crystal: its route in any direction passes a form with an atom on another element's site, and such routes weren't sought systematically.", "r²SCAN": -1.99, "PBEsol": -1.89, "RPBE": -1.92}], "agreement": {"margin": 0.05, "all methods": {"on_each_member's_sign": {"agree": 7, "disagree": 0}, "on_each_pair's_order": {"agree": 19, "disagree": 0, "too_close_to_tell": 2}}, "PBEsol against r²SCAN": {"on_each_member's_sign": {"agree": 7, "disagree": 0}, "on_each_pair's_order": {"agree": 19, "disagree": 0, "too_close_to_tell": 2}, "mean_difference": 0.01, "mean_absolute_difference_as_percent_of_the_mean_size": 10.1, "mean_absolute_difference_in_changes_between_members_as_percent_of_their_mean_size": 21.8}, "RPBE against r²SCAN": {"on_each_member's_sign": {"agree": 7, "disagree": 0}, "on_each_pair's_order": {"agree": 19, "disagree": 0, "too_close_to_tell": 2}, "mean_difference": 0.0214, "mean_absolute_difference_as_percent_of_the_mean_size": 5.1, "mean_absolute_difference_in_changes_between_members_as_percent_of_their_mean_size": 12.4}}}]}